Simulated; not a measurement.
{"property": "cleavage with guests", "host": "Ir", "host_structure": "fcc", "plane": "(1 1 1)", "guest": "F between sites", "coverage": "3.91 per nm², which is 1 in 4 of the plane's own cells", "series": ["The cleavage of fcc Ir on (1 1 1), with guests between sites, 1 in 4 cells", "The cleavage of fcc Ir on (1 1 1), with F between sites"], "definition": "The guests lie in an ordered sheet at the cut. The work of separation is the energy to part the crystal at a cut, per unit area, and so is the sum of the two new faces' energies. The rigid one moves the two sides apart with no atom relaxed, and the traction is its slope with the opening. The relaxed work's change for each guest is the guest's energy on the new face less that in the crystal, which is the segregation energy in Rice and Wang's theory of embrittlement. A negative one weakens the crystal. The number of guests is fixed, as in a fast fracture, and every cell is neutral. The relaxed work takes them from their lowest form in the crystal to their lowest on a face, and the rigid one parts the crystal as it has relaxed around them. The rigid values are those of one cut. The cut one layer further along, or one that leaves the guests on the other half, can be weaker. Other defects of the same atoms in the crystal, such as a guest on a host atom's site, with that atom pushed out, weren't searched, and may be lower. The z axis is the plane's normal, so a slab's upper face is (1 1 1).", "method": "r²SCAN in VASP 6.6.1 (a patched build), on 28 sites that are 15.5 Å thick, in a cell of 5.44 × 5.44 Å at 60°, with about 12.5 Å of vacuum once they're apart. The learned potential PET-MAD ranked the plane's cuts, of which r²SCAN's lowest was taken, and searched the clean faces for a reconstruction in this cell. It then relaxed the guest from a grid over the faces and from just under them, and from the crystal's empty spheres near the cut, in 143 relaxations. r²SCAN relaxed the lowest forms, and every value and structure here is DFT's. In the crystal the plane's lattice and the cell's lean were held, and its height relaxed on the coarser mesh, so the traction at no opening isn't quite zero. The guest was given no moment of its own in its relaxations. In the guest's relaxations, the host's own atoms were given moments only on a face whose clean form has some. Proposed forms in which a layer peels off, or a whole dense plane of a clean face slides onto other sites, were left out, since in a metastable crystal they begin another phase. The slab's middle, with 4 of its atoms, was held as in the crystal. The rest was relaxed on 25 k-points, and the energy is on 75 k-points, with Methfessel–Paxton smearing of 0.16 eV and, where its faces differ, a dipole correction. A relaxation had that only if the slab has a gap and its two vacuum levels differ by over 1 eV. The closed cell has the same points in the plane, and its cut was opened by lengthening its third vector, with fewer points along that as it opens, which can move the curve's tail by up to 3% of the work. All values are from plane waves to 600 eV and the PAW datasets Ir_sv_GW and F_GW_new. Stresses were corrected for the basis's Pulay stress. Moments, parallel on each face, were tried on any d elements among the atoms that lose bonds. A magnetic state is given if it's over 4 meV lower, so where moments are just setting in, a traction can be too high by a few per cent of the peak. PBEsol, RPBE and r²SCAN+rVV10 repeated the key energies, and the traction at r²SCAN's peak, as single points on its structures, strained to their own lattices, but for r²SCAN+rVV10, which is on r²SCAN's. The other functionals had the starting moments of r²SCAN's magnetic states, and tried no others. Bader's charges are from critic2. Neighbours are listed out to 3.32 Å, or to 1.22 times the nearest one's distance if that is more, and gaps are those on the k-mesh. There is no spin–orbit coupling, zero-point motion or temperature.", "known_errors": "Values of this sort haven't been checked against measurements. In a few tests, a finer k-mesh, a thicker slab or single points in a second code, our DFT code, moved a guest's change in the relaxed work by about 0.01 eV, or under 1% of its cell's work. A harder search of 9 random cases moved none by over 0.01 eV. Those forms are included, but a face, or a guest on a site, may have a lower one too. The changes in the rigid work and the traction depend far more on the guest's form, and on how it lies to the cut: with N in AlN, two equally low forms give the first as 0.0 and −1.0 eV. ", "doubts": ["Some of these results are doubtful; see the notes after them."], "change_in_the_relaxed_work_eV_per_guest": {"r2SCAN": -6.81, "PBEsol": -7.06, "RPBE": -6.78, "r2SCAN+rVV10": -6.96}, "agreement_on_that_change": "The methods agree on the sign. They span 0.28 eV, or 4% of their mean size.", "change_in_the_relaxed_work_percent": {"r2SCAN": -84.6, "PBEsol": -83.6, "RPBE": -100.0, "r2SCAN+rVV10": -73.9}, "change_in_the_rigid_work_eV_per_guest": {"r2SCAN": -4.92, "PBEsol": -5.07, "RPBE": -4.94, "r2SCAN+rVV10": -5.06}, "change_in_the_peak_traction_percent": {"r2SCAN": -63.7, "PBEsol": -60.5, "RPBE": -69.7, "r2SCAN+rVV10": -60.0}, "agreement_on_the_traction's_change": "The methods agree on the sign. They span 9.7 percentage points, or 15% of their mean size.", "relaxed_work_of_separation_J_per_m2": {"with_guests": {"r2SCAN": 0.777, "PBEsol": 0.873, "RPBE": -0.002, "r2SCAN+rVV10": 1.541}, "clean": {"r2SCAN": 5.04, "PBEsol": 5.33, "RPBE": 4.15, "r2SCAN+rVV10": 5.9}}, "peak_traction_GPa": {"with_guests": {"r2SCAN": 15.4, "PBEsol": 17.7, "RPBE": 11.3, "r2SCAN+rVV10": 18.0}, "clean": {"r2SCAN": 42.5, "PBEsol": 44.7, "RPBE": 37.3, "r2SCAN+rVV10": 45.1}}, "cut": {"bonds_broken_in_the_cell": "12 Ir–Ir of 2.72 Å", "outermost_atoms": "4 Ir on both faces", "gap_between_its_atomic_planes_ang": 2.22}, "perfect_crystal_r2SCAN": {"space_group": "Fm-3m (225)", "conventional_cell_to_which_the_indices_refer": {"a_ang": 3.843}, "atoms": [{"element": "Ir", "neighbours_ang": "12 Ir at 2.718", "bader_charge_e": 0.0}]}, "guest_in_the_crystal_r2SCAN": {"distance_from_the_cut's_middle_ang": 0.1, "neighbours_ang": "1 Ir at 1.913, 3 Ir at 2.119, 6 Ir at 3.103, 3 Ir at 3.271", "bader_charge_e": -0.67, "expansion_along_the_normal_ang": 0.63, "starts_on_the_coarser_mesh": [{"start": "one of the search's", "ended": "as the one given"}, {"start": "a shake of the best", "energy_eV": 0.0}], "structure": {"cell_ang": [[5.435, 0.0, 0.0], [2.718, 4.707, 0.0], [-2.718, -1.569, 16.165]], "atoms_ang": ["Ir 1.440 0.880 1.516", "Ir 2.716 1.614 3.623", "Ir 4.079 2.400 5.864", "Ir 5.434 3.182 8.101", "Ir 6.797 3.968 10.327", "Ir 8.152 4.750 12.643", "Ir 9.510 5.530 14.877", "Ir 2.716 3.088 1.517", "Ir 4.085 3.962 3.635", "Ir 5.434 4.746 5.864", "Ir 6.801 5.530 8.077", "Ir 8.152 6.314 10.327", "Ir 9.546 7.083 12.494", "Ir 10.869 7.882 14.864", "Ir 3.992 0.880 1.516", "Ir 5.434 1.625 3.637", "Ir 6.789 2.400 5.864", "Ir 8.152 3.191 8.077", "Ir 9.506 3.968 10.327", "Ir 10.869 4.789 12.496", "Ir 12.229 5.530 14.877", "Ir 5.434 3.185 1.129", "Ir 6.783 3.962 3.635", "Ir 8.152 4.751 5.845", "Ir 9.502 5.530 8.077", "Ir 10.869 6.319 10.250", "Ir 12.193 7.083 12.494", "Ir 13.587 7.884 14.458", "F 2.716 -1.527 16.371"]}}, "guest_on_a_face_r2SCAN": {"face": "upper", "height_over_the_host's_outermost_atom_ang": 1.95, "neighbours_ang": "1 Ir at 1.945", "bader_charge_e": -0.58, "work_function_eV": {"upper_face": 6.86, "lower_face": 5.53}, "starts_on_the_coarser_mesh": [{"start": "one of the search's", "ended": "as the one given"}, {"start": "one of the search's", "energy_eV": 0.22, "face": "upper", "height_over_the_host's_outermost_atom_ang": 1.72, "neighbours_ang": "1 Ir at 2.177, 1 Ir at 2.205, 1 Ir at 2.825, 1 Ir at 3.123"}, {"start": "a shake of the best", "energy_eV": 0.0}], "structure": {"cell_ang": [[5.435, 0.0, 0.0], [2.718, 4.707, 0.0], [0.0, 0.0, 25.8]], "atoms_ang": ["Ir 1.359 0.785 6.303", "Ir 2.718 1.569 8.465", "Ir 4.077 2.354 10.681", "Ir 5.436 3.138 12.907", "Ir 6.795 3.923 15.121", "Ir 8.159 4.710 17.357", "Ir 9.512 5.492 19.559", "Ir 2.718 3.138 6.304", "Ir 4.077 3.922 8.465", "Ir 5.436 4.707 10.674", "Ir 6.795 5.492 12.907", "Ir 8.155 6.275 15.143", "Ir 9.512 7.055 17.357", "Ir 10.874 7.844 19.493", "Ir 4.077 0.785 6.304", "Ir 5.435 1.569 8.465", "Ir 6.795 2.354 10.674", "Ir 8.154 3.138 12.907", "Ir 9.512 3.925 15.143", "Ir 10.866 4.710 17.357", "Ir 12.230 5.495 19.493", "Ir 5.435 3.138 6.304", "Ir 6.795 3.923 8.462", "Ir 8.153 4.707 10.674", "Ir 9.512 5.492 12.907", "Ir 10.870 6.275 15.143", "Ir 12.230 7.061 17.334", "Ir 13.586 7.844 19.493", "F 1.359 0.785 21.504"]}}, "clean_slab_r2SCAN": {"work_function_eV": 5.52, "largest_move_from_the_crystal's_sites_ang": 0.06}, "rigid_opening_with_guests_r2SCAN": {"columns": ["opening_ang", "energy_J_per_m2", "traction_GPa", "largest_moment_muB"], "rows": ["0 | 0.0 | -0.26 | –", "0.25 | 0.181 | 12.5 | –", "0.45 | 0.468 | 15.4 | –", "0.49 | 0.53 | 15.4 | –", "0.65 | 0.774 | 14.7 | –", "0.9 | 1.109 | 12.0 | –", "2.2 | 1.887 | 2.2 | 0.57", "apart | 2.036 | – | 0.63"]}, "rigid_opening_clean_r2SCAN": {"columns": ["opening_ang", "energy_J_per_m2", "traction_GPa"], "rows": ["0 | 0.0 | 0.13", "0.25 | 0.559 | 36.9", "0.45 | 1.374 | 42.5", "0.65 | 2.193 | 38.8", "0.9 | 3.059 | 30.3", "1.4 | 4.162 | 15.0", "2.2 | 4.844 | 4.21", "apart | 5.117 | –"]}, "notes_on_the_results": {"doubts": ["From either of two starts, a single point for PBEsol's value kept under half the moments of the state that it repeats, so it may be another magnetic state's.", "From either of two starts, a single point for RPBE's value kept under half the moments of the state that it repeats, so it may be another magnetic state's.", "r²SCAN gave the host's atoms at the faces moments of up to 0.63 μB, though the crystal isn't a magnet. It tends to overstate metals' magnetism."]}, "run_times": ["r²SCAN relaxation of the crystal, in VASP (1 atoms): 229 s on 16 vCPUs (AMD EPYC).", "a search of cuts and their faces on the learned potential PET-MAD (7 atoms): 72 s on 16 vCPUs (Intel Xeon).", "r²SCAN relaxation of a slab, in VASP (7 atoms): 129 s on 16 vCPUs (AMD EPYC).", "r²SCAN trial of moments, in VASP (7 atoms): 237 s on 16 vCPUs (Intel Xeon).", "r²SCAN relaxation of a slab, from a shake, in VASP (7 atoms): 463 s on 16 vCPUs (Intel Xeon).", "a search of faces in a wider cell on the learned potential PET-MAD (28 atoms): 228 s on 16 vCPUs (AMD EPYC).", "r²SCAN relaxation of a slab, in VASP, 3 runs (28 to 29 atoms): 318 to 2,252 s each on 32 vCPUs (AMD EPYC).", "r²SCAN trial of moments, in VASP (28 atoms): 802 s on 32 vCPUs (AMD EPYC).", "r²SCAN relaxation of a slab, from a shake, in VASP, 2 runs (28 to 29 atoms): 2,228 to 5,451 s each on 32 vCPUs (AMD EPYC).", "a search of a guest's sites on the learned potential PET-MAD (28 atoms): 82 s on 16 vCPUs (AMD EPYC).", "r²SCAN single point of the closed cell, in VASP, 3 runs (28 to 29 atoms): 291 to 2,516 s each on 32 vCPUs (AMD EPYC).", "r²SCAN single point of a slab, in VASP, 4 runs (28 to 29 atoms): 867 to 4,153 s each on 32 vCPUs (AMD EPYC, Intel Xeon).", "r²SCAN single point of a partly opened cut, in VASP, 12 runs (28 to 29 atoms): 610 to 14,971 s each on 32 vCPUs (AMD EPYC, Intel Xeon).", "PBEsol relaxation of the crystal, in VASP (1 atoms): 30 s on 16 vCPUs (AMD EPYC).", "PBEsol single point of the closed cell, in VASP, 2 runs (28 to 29 atoms): 295 to 790 s each on 32 vCPUs (AMD EPYC).", "PBEsol single point of a slab, in VASP, 5 runs (28 to 29 atoms): 320 to 4,278 s each on 32 vCPUs (AMD EPYC, Intel Xeon).", "PBEsol single point of a partly opened cut, in VASP, 2 runs (28 to 29 atoms): 283 to 1,712 s each on 32 vCPUs (Intel Xeon).", "RPBE relaxation of the crystal, in VASP (1 atoms): 33 s on 16 vCPUs (AMD EPYC).", "RPBE single point of the closed cell, in VASP, 2 runs (28 to 29 atoms): 279 to 1,106 s each on 32 vCPUs (AMD EPYC).", "RPBE single point of a slab, in VASP, 5 runs (28 to 29 atoms): 313 to 3,312 s each on 32 vCPUs (AMD EPYC, Intel Xeon).", "RPBE single point of a partly opened cut, in VASP, 2 runs (28 to 29 atoms): 412 to 1,138 s each on 32 vCPUs (AMD EPYC).", "r²SCAN+rVV10 single point of the closed cell, in VASP, 2 runs (28 to 29 atoms): 389 to 2,012 s each on 32 vCPUs (Intel Xeon).", "r²SCAN+rVV10 single point of a slab, in VASP, 4 runs (28 to 29 atoms): 949 to 4,630 s each on 32 vCPUs (AMD EPYC, Intel Xeon).", "r²SCAN+rVV10 single point of a partly opened cut, in VASP, 2 runs (28 to 29 atoms): 936 to 1,985 s each on 32 vCPUs (AMD EPYC, Intel Xeon).", "a search of a guest's sites under the faces on the learned potential PET-MAD (28 atoms): 61 s on 16 vCPUs (AMD EPYC).", "a search of a guest's sites in the crystal on the learned potential PET-MAD (28 atoms): 132 s on 16 vCPUs (Intel Xeon).", "r²SCAN relaxation of the crystal with its guest, in VASP (29 atoms): 1,805 s on 32 vCPUs (AMD EPYC).", "r²SCAN relaxation of the crystal with its guest, from a shake, in VASP (29 atoms): 3,811 s on 32 vCPUs (AMD EPYC).", "a single point, in VASP, with no result as it passed its time limit: 36,004 s on 32 vCPUs (AMD EPYC)."]}